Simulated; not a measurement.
{"formula": "RaTiO3", "space_group": "Pm-3m", "property": "orbital make-up of the electronic states", "method": {"name": "r²SCAN, with Löwdin's projections of the states", "program": "our DFT code", "known_error": "In our tests on 61 crystals, our DFT code and VASP agreed within 0.05 eV on a centre and 1 point on a share nine times in ten, but another choice of orbitals often changes a share by 10 to 60% of itself, and typically moves a centre by 0.1 eV, or by 0.3 for an early metal's d and 0.7 for a metal's p."}, "notes": ["Our DFT code projects the states on free atoms' orbitals, made orthogonal by Löwdin's method, and our own script averages over energy, so counts and shares are approximate.", "A shell's centre is the mean energy of the middle 80% of its filled states, over all its element's atoms, and its marks are the means around their 10% and 90% points. Its count includes its share of the bonds, so a formally empty shell has one too.", "What a shell has below the lowest energy that is counted, as in the 2s bands of N, O and F, is left out, so its count can be short.", "Energies are from the valence-band top, and states are counted down to −12 eV. A shell may have gaps between its marks, so its centre is a mean and needn't be a level. Weight in a distant band can pull a mark far out, and the centre too.", "The shares of the highest filled and the lowest empty state are means over any states that are degenerate with them. Those within 0.3 eV can differ, since a flatter band nearby can outweigh that state.", "The rest of the states lies in shells that aren't named, such as most elements' outer s, or in no orbital, as between the atoms. Most metals' empty p shells aren't projected on, so their neighbours' counts and shares take in part of that weight.", "The empty d shell of Ra is projected on for the shares, and not for the counts.", "The d shell of Ra is wide enough to take in part of the neighbours' states, so its weight in the filled states can be too high.", "The values leave out spin–orbit coupling.", "The remaining notes are on the crystal's structure and ground state.", "Nearly all the compounds of Ra from which the hull is built are copies of like elements' compounds, so a missing competing phase is likelier than usual.", "The gap in r²SCAN is typically 20 to 30% too narrow, by our tests.", "With spin–orbit coupling a gap in r²SCAN is usually too narrow, so it needn't be nearer the real one than the gap without."], "caution": "The crystal's structure or ground state is in some doubt; see the notes after the results.", "values": {"filled_shells": {"Ti 3d": {"electrons_per_atom": 2.0, "centre_eV": -2.79, "lower_mark_eV": -4.5, "upper_mark_eV": -1.4}, "O 2p": {"electrons_per_atom": 5.1, "centre_eV": -1.91, "lower_mark_eV": -4.0, "upper_mark_eV": -0.4}}, "shares_within_0.3_eV_of_the_valence_band_top_percent": {"O 2p": 94, "Ti 3d": 1, "Ra 6d": 1, "the rest": 4}, "shares_within_0.3_eV_of_the_conduction_band_bottom_percent": {"Ti 3d": 95, "O 2p": 3, "Ra 6d": 2}, "shares_of_the_highest_filled_state_percent": {"O 2p": 94, "the rest": 6}, "shares_of_the_lowest_empty_state_percent": {"Ti 3d": 97, "Ra 6d": 3}}, "structure": {"cell": {"a": 4.05}, "sites": [["Ra", "1a", 0, 0, 0], ["Ti", "1b", 0.5, 0.5, 0.5], ["O", "3c", 0, 0.5, 0.5]], "relaxed_in": "r²SCAN", "starting_structure": "a guess, made by putting other elements into another crystal's structure, with its cell estimated from like compounds, by learned potentials and a fit to DFT's volumes"}, "ground_state": {"method": "r²SCAN", "program": "our DFT code", "energy_above_hull_meV_per_atom": 28, "magnetic_order": "none"}, "notes_on_the_results": {"notes": ["The remaining notes are on the crystal's structure and ground state.", "The crystal lies 28 meV per atom above another structure of this formula, one built by analogy with a form of BaTiO₃, in space group Amm2."]}, "run_times": {"this_property": ["Our DFT code, r²SCAN single point with density of states, 2 runs (5 atoms, 6×6×6 k-mesh, 14×14×14 k-mesh for the density of states): 8 to 9 s each on 4 vCPUs (Intel Xeon).", "Of these, the runs added for the analysis of the shells (methods run: r²SCAN) used 32 vCPU-seconds.", "Of these, the runs added for the analysis of the band edges (methods run: r²SCAN) used 36 vCPU-seconds.", "A calculation may also rest on runs that weren't added for it."]}}